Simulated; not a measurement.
{"material": "Pmn2₁ Cu₂MgSiS₄(110) on I4₁/amd YVO₄(110)", "family": "junctions of semiconductors and insulators", "design": {"substrate": "YVO4", "film": "Cu2MgSiS4", "fit": 1}, "method": "One abrupt interface between two stoichiometric slabs in vacuum, at 0 K, with the film strained to the substrate. Indices are on the axes of each space group's standard setting. Each crystal was relaxed beforehand in r²SCAN+rVV10 in VASP. The learned potential PET-MAD ranked its faces and endings, and with D3 chose the arrangement, and but for magnetic metals and some other magnets set the film's thinning and inner displacements and each slab's far face, which DFT holds as they are. r²SCAN+rVV10 in our DFT code (PAW, 480 eV, dipole correction) relaxed up to 6 Å on each side of the interface, and the same atoms of each slab alone, for up to three pairs of endings. The values are those of the pair with the highest work of separation less the cost of its two cuts, which is the potential's less what the bare slabs gain in DFT. Band edges are those of the unstrained bulk crystals in HSE06, plus any spin–orbit shift from r²SCAN in VASP, lined up by the atoms' potentials in each slab's middle, and followed to the interface along any field there.", "check_against_measurements": {"summary": "The valence offsets were compared with published measurements on 103 pairs, whatever face was measured, and the conduction offsets on 40, many of them derived from measured gaps. They were 0.91 and 0.93 eV off (root mean square). Half of the valence offsets were within 0.38 eV, but 19 missed by over 1 eV, and the worst by 3.9 eV. Sorted afterwards, those with a face that is said to be made neutral by a partly filled plane, or with a warning of a field, did no better than predicting no change, and those with a gap of over 6 eV were about 1.2 eV off. The work and the dipole are unchecked. About a fifth of the library was added after this comparison: most of its magnets, ordered alloys and semimetals, every crystal of over 24 atoms, and those with Pr, Nd or a noble gas.", "properties": {"valence offset": {"bar": "missed, with a mean error in a change of 0.92 eV, against a bar of 0.35 and 1.76 for predicting no change", "least_change_taken_as_resolved": "0.95 eV"}, "conduction offset": {"bar": "missed, with a mean error in a change of 0.70 eV, against a bar of 0.35 and 1.42 for predicting no change", "least_change_taken_as_resolved": "0.95 eV"}}}, "known_limit": "Our DFT code often warns that a k-mesh, which is shifted off Γ, lacks the crystal's symmetry. For 107 bulk crystals with that warning, the HSE06 gaps were within 0.1 eV of VASP's. Its effect on the slabs is untested.", "warnings": ["Nothing tests how far the two crystals would react in time, or whether this interface could be grown. Other faces, endings or oxygen contents can give very different values."], "caution": "Some of these results are doubtful; see the notes after them.", "substrate": {"formula": "YVO4", "space_group": "I4_1/amd", "lattice_lengths_A": [7.104, 7.104, 6.284], "face": "(110)", "cells_in_the_ending": 1, "outer_planes_before_relaxing": "O₂, YV at 0.9 Å, O₂ at 1.9 Å, O₂ at 2.5 Å", "on_the_relaxed_bare_face": "each element's outermost atom lies at a depth of 0.0 Å for O, 0.9 Å for V and 1.1 Å for Y", "hse06_gap_eV": 4.45, "r2scan_rvv10_gap_without_spin_orbit_coupling_eV": 3.3, "spin_orbit_coupling_included": true, "bare_ionisation_energy_eV": 8.81, "bare_electron_affinity_eV": 4.35}, "film": {"formula": "Cu2MgSiS4", "space_group": "Pmn2_1", "lattice_lengths_A": [7.507, 6.385, 6.154], "face": "(110)", "cells_in_the_ending": 1, "outer_planes_before_relaxing": "MgS, CuS at 0.4 Å, CuS at 1.2 Å, SiS at 1.7 Å", "on_the_relaxed_bare_face": "each element's outermost atom lies at a depth of 0.0 Å for S, 0.7 Å for Mg, 0.9 Å for Cu and 1.6 Å for Si", "note": "The lattice lengths are the unstrained crystal's, and the bare levels the strained film's.", "hse06_gap_eV": 3.11, "r2scan_rvv10_gap_without_spin_orbit_coupling_eV": 2.24, "spin_orbit_coupling_included": true, "bare_ionisation_energy_eV": 5.86, "bare_electron_affinity_eV": 2.75}, "fit": "1 cell of Cu₂MgSiS₄(110) on 2 of YVO₄(110), with [001] along [001], in 63.1 Å² and 160 atoms; the film is strained by +2.1% and +1.9% in the plane and −1.8% along its normal", "values": {"valence_offset_eV": 3.35, "conduction_offset_eV": 2.01, "work_of_separation_J_per_m2": 0.78, "shortest_distance_across_A": 1.99, "interface_dipole_eV": 0.41, "alignment": "staggered (type II), with the lower conduction edge in YVO₄ and the higher valence edge in Cu₂MgSiS₄"}, "standard_errors": {"valence_offset_eV": 0.2, "conduction_offset_eV": 0.2, "interface_dipole_eV": 0.2}, "definitions": {"valence_offset_eV": "The film's valence edge less the substrate's.", "conduction_offset_eV": "The film's conduction edge less the substrate's.", "work_of_separation_J_per_m2": "The energy to part the interface into two relaxed slabs, with the film still strained.", "shortest_distance_across_A": "The shortest distance between an atom of the substrate and one of the film.", "interface_dipole_eV": "How far joining raises the film's levels against the substrate's, from where a common vacuum level puts them.", "standard_errors": "Rough allowances for tied endings, a field in a slab, charge in r²SCAN's bands or a semimetal's gap on the k-mesh. They aren't statistical, and leave out the method's own error."}, "search": ["the learned potential PET-MAD, with D3's dispersion, relaxed 32 placings, and has a work of separation of 0.89 J/m² for this one", "YVO₄ ends, before relaxing and in one cell of its face, in O₂, YV at 0.9 Å, O₂ at 1.9 Å, O₂ at 2.5 Å", "Cu₂MgSiS₄ ends, before relaxing and in one cell of its face, in MgS, CuS at 0.4 Å, CuS at 1.2 Å, SiS at 1.7 Å"], "other_endings": [], "bonding": "shortest distance across 1.99 Å (Mg–O, the film's atom first); contacts within 1.17 times their covalent radii and 0.7 Å of both atoms' shortest: Mg–O 3.2 per nm² at 1.99–2.08 Å, Cu–O 1.6 per nm² at 2.13 Å, S–Y 3.2 per nm² at 2.93–3.10 Å", "structure": {"cell_A": [[3.332, 5.327, 0.0], [-8.518, 5.327, 0.0], [0.0, 0.0, 53.76]], "symbols": "O O Y V O O O O Y V O O O O Y V O O O O Y V O O O O Y V O O O O Y V O O O O Y V O O O O Y V O O O O Y V O O O O Y V O O O O Y V O O O O Y V O O O O Y V O O O O Y V O O O O Y V O O O O Y V O O Mg S Cu S Cu S Si S S Si S Cu S Cu S Mg Mg S Cu S Cu S Si S S Si S Cu S Cu S Mg Mg S Cu S Cu S Si S S Si S Cu S Cu S Mg Mg S Cu S Cu S Si S S Si S Cu S Cu S Mg", "substrate_atoms": 96, "positions_from_the_learned_potential_A": [[-3.9, 6.54, 7.36], [-1.27, 4.11, 7.35], [-5.56, 5.33, 8.45], [-1.3, 2.66, 8.22], [-5.32, 7.62, 9.17], [0.13, 3.03, 9.18], [-7.14, 5.75, 9.94], [1.95, 4.91, 9.95], [1.67, 2.66, 10.8], [-0.0, 0.0, 10.86], [-0.2, 1.41, 11.78], [-4.98, 9.24, 11.77], [0.57, 3.91, 12.43], [-5.75, 6.74, 12.42], [-1.3, 2.66, 13.36], [-5.56, 5.33, 13.36], [-1.0, 4.89, 14.29], [-4.19, 5.76, 14.29], [-5.48, 8.43, 14.94], [0.3, 2.23, 14.94], [-0.0, 0.0, 15.87], [1.67, 2.66, 15.87], [1.46, 4.08, 16.8], [-6.64, 6.57, 16.8], [-3.68, 6.57, 17.45], [-1.5, 4.08, 17.45], [-5.56, 5.33, 18.38], [-1.3, 2.66, 18.38], [-5.26, 7.56, 19.31], [0.07, 3.1, 19.31], [-7.15, 5.76, 19.96], [1.96, 4.89, 19.96], [1.67, 2.66, 20.89], [0.0, 0.0, 20.89], [-0.21, 1.41, 21.84], [-5.0, 9.23, 21.82], [0.57, 3.91, 22.52], [-5.79, 6.74, 22.5], [-1.29, 2.65, 23.44], [-5.56, 5.33, 23.4], [-0.96, 4.87, 24.42], [-4.14, 5.77, 24.26], [-5.43, 8.35, 25.02], [0.25, 2.16, 25.07], [-5.16, 10.52, 25.9], [-6.84, 7.91, 25.94], [1.54, 3.99, 26.81], [-6.7, 6.44, 26.85], [-1.31, 1.21, 7.36], [-3.87, 9.44, 7.35], [0.37, 5.33, 8.45], [-3.89, 7.99, 8.22], [-2.73, 2.3, 9.17], [-2.46, 8.36, 9.18], [-1.21, 5.75, 9.94], [-3.98, 4.91, 9.95], [-4.26, 2.66, 10.8], [-2.59, 5.33, 10.86], [-2.79, 6.74, 11.78], [-2.39, 3.91, 11.77], [-5.36, 3.91, 12.43], [0.17, 6.74, 12.42], [-3.89, 7.99, 13.36], [0.37, 5.33, 13.36], [-6.92, 4.89, 14.29], [1.74, 5.76, 14.29], [-2.89, 3.1, 14.94], [-2.29, 7.56, 14.94], [-2.59, 5.33, 15.87], [-4.26, 2.66, 15.87], [-4.47, 4.08, 16.8], [-0.72, 6.57, 16.8], [-1.09, 1.24, 17.45], [-4.1, 9.41, 17.45], [0.37, 5.33, 18.38], [-3.89, 7.99, 18.38], [-2.66, 2.23, 19.31], [-2.52, 8.43, 19.31], [-1.23, 5.76, 19.96], [-3.96, 4.89, 19.96], [-4.26, 2.66, 20.89], [-2.59, 5.33, 20.89], [-2.79, 6.76, 21.8], [-2.39, 3.92, 21.86], [-5.37, 3.94, 22.46], [0.17, 6.75, 22.56], [-3.9, 7.99, 23.35], [0.39, 5.32, 23.45], [-6.92, 4.87, 24.35], [1.77, 5.72, 24.37], [-2.8, 3.11, 25.18], [-2.25, 7.55, 24.88], [-2.57, 5.4, 25.81], [-4.34, 2.8, 25.92], [-4.62, 4.36, 26.56], [-1.03, 6.83, 27.01], [-4.97, 8.7, 45.66], [-5.82, 6.59, 46.41], [0.66, 1.6, 45.53], [2.35, 5.45, 45.97], [-1.83, 6.75, 44.67], [-2.96, 4.96, 45.27], [-4.98, 5.38, 44.86], [-2.72, 8.81, 44.82], [0.15, 3.34, 44.2], [1.38, 5.13, 44.11], [0.17, 6.85, 43.71], [-2.12, 3.61, 43.66], [-5.22, 6.41, 42.95], [-4.12, 8.46, 42.98], [2.91, 4.89, 42.59], [0.92, 1.67, 42.53], [-1.03, 6.6, 41.57], [-2.29, 4.47, 41.55], [-4.5, 5.01, 41.22], [-2.58, 8.5, 41.22], [1.94, 4.7, 40.52], [0.62, 2.81, 40.36], [-1.48, 3.19, 40.03], [0.8, 6.64, 39.97], [-4.78, 6.42, 39.41], [-3.56, 8.2, 39.34], [-4.82, 9.91, 39.01], [-7.02, 6.59, 38.86], [-1.64, 4.2, 38.15], [-0.58, 6.25, 38.15], [-2.04, 8.02, 37.83], [-4.02, 4.78, 37.77], [2.55, 4.36, 36.83], [1.28, 2.23, 36.78], [-0.92, 2.78, 36.44], [1.0, 6.27, 36.45], [-3.0, 7.79, 35.75], [-4.32, 5.9, 35.58], [-6.42, 6.28, 35.26], [-4.15, 9.73, 35.19], [-1.2, 4.19, 34.63], [0.02, 5.96, 34.57], [-1.24, 7.67, 34.24], [-3.44, 4.35, 34.09], [-6.58, 7.29, 33.38], [-5.53, 9.34, 33.38], [1.53, 5.79, 33.05], [-0.44, 2.54, 32.98], [-2.39, 7.47, 32.01], [-3.67, 5.35, 32.06], [-5.9, 5.85, 31.68], [-3.96, 9.33, 31.65], [0.64, 5.63, 30.92], [-0.73, 3.75, 30.84], [-2.83, 4.1, 30.52], [-0.54, 7.56, 30.39], [-6.16, 7.22, 29.86], [-5.04, 9.06, 29.78], [2.3, 5.45, 29.36], [0.14, 1.9, 29.93], [-3.03, 5.24, 28.75], [-2.12, 7.31, 28.82], [-3.69, 8.83, 28.16], [-5.49, 5.46, 28.05]], "relaxed_positions_A": [[-3.9, 6.54, 7.36], [-1.27, 4.11, 7.35], [-5.56, 5.33, 8.45], [-1.3, 2.66, 8.22], [-5.32, 7.62, 9.17], [0.13, 3.03, 9.18], [-7.14, 5.75, 9.94], [1.95, 4.91, 9.95], [1.67, 2.66, 10.8], [-0.0, 0.0, 10.86], [-0.2, 1.41, 11.78], [-4.98, 9.24, 11.77], [0.57, 3.91, 12.43], [-5.75, 6.74, 12.42], [-1.3, 2.66, 13.36], [-5.56, 5.33, 13.36], [-1.0, 4.89, 14.29], [-4.19, 5.76, 14.29], [-5.48, 8.43, 14.94], [0.3, 2.23, 14.94], [0.0, 0.0, 15.87], [1.67, 2.66, 15.87], [1.46, 4.08, 16.8], [-6.64, 6.57, 16.8], [-3.68, 6.57, 17.45], [-1.5, 4.08, 17.45], [-5.56, 5.33, 18.38], [-1.3, 2.66, 18.38], [-5.26, 7.56, 19.31], [0.07, 3.1, 19.31], [-7.15, 5.76, 19.96], [1.96, 4.89, 19.96], [1.67, 2.66, 20.89], [0.0, 0.0, 20.89], [-0.22, 1.41, 21.83], [-4.99, 9.23, 21.81], [0.58, 3.9, 22.5], [-5.8, 6.74, 22.48], [-1.29, 2.65, 23.46], [-5.56, 5.33, 23.39], [-0.95, 4.87, 24.4], [-4.14, 5.77, 24.24], [-5.44, 8.36, 24.99], [0.24, 2.15, 25.06], [-5.16, 10.52, 25.94], [-6.84, 7.91, 25.92], [1.53, 3.98, 26.79], [-6.69, 6.44, 26.82], [-1.31, 1.21, 7.36], [-3.87, 9.44, 7.35], [0.37, 5.33, 8.45], [-3.89, 7.99, 8.22], [-2.73, 2.3, 9.17], [-2.46, 8.36, 9.18], [-1.21, 5.75, 9.94], [-3.98, 4.91, 9.95], [-4.26, 2.66, 10.8], [-2.59, 5.33, 10.86], [-2.79, 6.74, 11.78], [-2.39, 3.91, 11.77], [-5.36, 3.91, 12.43], [0.17, 6.74, 12.42], [-3.89, 7.99, 13.36], [0.37, 5.33, 13.36], [-6.92, 4.89, 14.29], [1.74, 5.76, 14.29], [-2.89, 3.1, 14.94], [-2.29, 7.56, 14.94], [-2.59, 5.33, 15.87], [-4.26, 2.66, 15.87], [-4.47, 4.08, 16.8], [-0.72, 6.57, 16.8], [-1.09, 1.24, 17.45], [-4.1, 9.41, 17.45], [0.37, 5.33, 18.38], [-3.89, 7.99, 18.38], [-2.66, 2.23, 19.31], [-2.52, 8.43, 19.31], [-1.23, 5.76, 19.96], [-3.96, 4.89, 19.96], [-4.26, 2.66, 20.89], [-2.59, 5.33, 20.89], [-2.8, 6.76, 21.79], [-2.39, 3.93, 21.85], [-5.37, 3.94, 22.44], [0.17, 6.75, 22.54], [-3.9, 7.99, 23.37], [0.4, 5.31, 23.44], [-6.91, 4.87, 24.34], [1.77, 5.71, 24.36], [-2.8, 3.11, 25.14], [-2.26, 7.53, 24.85], [-2.57, 5.4, 25.82], [-4.33, 2.8, 25.89], [-4.62, 4.37, 26.51], [-1.01, 6.84, 26.98], [-4.97, 8.72, 45.64], [-5.82, 6.6, 46.39], [0.66, 1.62, 45.51], [2.36, 5.47, 45.95], [-1.83, 6.77, 44.66], [-2.96, 4.98, 45.25], [-4.97, 5.4, 44.84], [-2.71, 8.83, 44.8], [0.15, 3.36, 44.18], [1.38, 5.15, 44.09], [0.18, 6.87, 43.7], [-2.11, 3.63, 43.64], [-5.21, 6.43, 42.94], [-4.11, 8.48, 42.96], [2.92, 4.91, 42.57], [0.92, 1.69, 42.51], [-1.03, 6.61, 41.55], [-2.29, 4.49, 41.53], [-4.49, 5.03, 41.2], [-2.57, 8.52, 41.2], [1.95, 4.71, 40.5], [0.62, 2.83, 40.34], [-1.47, 3.21, 40.01], [0.8, 6.66, 39.95], [-4.77, 6.44, 39.39], [-3.55, 8.22, 39.32], [-4.81, 9.93, 38.99], [-7.01, 6.6, 38.84], [-1.63, 4.22, 38.13], [-0.58, 6.27, 38.13], [-2.03, 8.04, 37.81], [-4.01, 4.8, 37.75], [2.56, 4.38, 36.81], [1.29, 2.25, 36.76], [-0.92, 2.8, 36.42], [1.01, 6.28, 36.43], [-3.0, 7.8, 35.73], [-4.32, 5.92, 35.56], [-6.42, 6.3, 35.24], [-4.14, 9.75, 35.18], [-1.2, 4.2, 34.62], [0.03, 5.98, 34.55], [-1.24, 7.69, 34.22], [-3.44, 4.37, 34.07], [-6.57, 7.31, 33.36], [-5.52, 9.36, 33.36], [1.52, 5.81, 33.01], [-0.44, 2.55, 32.99], [-2.38, 7.47, 32.02], [-3.68, 5.35, 32.02], [-5.93, 5.87, 31.65], [-3.95, 9.34, 31.62], [0.6, 5.63, 30.88], [-0.73, 3.75, 30.82], [-2.83, 4.11, 30.5], [-0.56, 7.57, 30.35], [-6.14, 7.23, 29.82], [-5.04, 9.08, 29.77], [2.31, 5.47, 29.33], [0.16, 1.92, 29.91], [-3.02, 5.23, 28.71], [-2.11, 7.3, 28.75], [-3.7, 8.84, 28.1], [-5.49, 5.45, 28.07]], "largest_force_eV_per_A": 0.014}, "notes_on_the_results": {"warnings": ["In r²SCAN's narrower gaps the two crystals' bands overlap, so charge that passes between them may make the offsets too small."]}, "run_times": ["structure search with the learned potential PET-MAD and D3 (160 atoms): 327 s on 16 vCPUs (AMD EPYC).", "r²SCAN+rVV10 potentials and edges of a bulk crystal in our DFT code, 2 runs (12 to 16 atoms): 9 to 19 s each on 16 vCPUs (AMD EPYC, Intel Xeon).", "HSE06 band edges of a bulk crystal in our DFT code, 2 runs (12 to 16 atoms): 21 to 22 s each on 16 vCPUs (Intel Xeon).", "r²SCAN+rVV10 relaxation of a slab in our DFT code, 3 runs (64 to 160 atoms): 99 to 692 s each on 16 vCPUs (Intel Xeon).", "r²SCAN+rVV10 single point of a slab in our DFT code, 3 runs (64 to 160 atoms): 39 to 178 s each on 16 vCPUs (AMD EPYC, Intel Xeon)."]}